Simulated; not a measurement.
{"reaction": "SiH2Cl2 + CH3C(O)OH → SiH2ClOC(CH3)(O) + HCl", "what": "Protolysis in the gas: the CH3C(O)O of CH3C(O)OH takes the place of Cl on Si, and that leaves with its H.", "about": "One reaction of two uncharged molecules in the gas. The first is a precursor for atomic layer or chemical vapour deposition, a fragment of one or the product of its earlier exchanges, and the other a co-reactant, etchant, by-product or radical that it may meet. Such reactions run where doses overlap, and are only analogues of those on a surface. The reaction was listed by rule, so the same pair may react faster in another way, and its molecules may never have been made. Each is taken as a monomer, though some, such as BH3 and many of Al's, dimerise. Formulas show which atoms are joined, and no multiple bonds.", "method": {"program": "PySCF 2.15.1, in Gaussian basis sets with density fitting. Elements beyond Kr have scalar-relativistic core potentials, and lighter ones no relativity.", "search": "The learned potential OrbMol-v2 searched each molecule's shapes, conformers and spins. It sought the path from random guesses with the bonds half made, and by drawing the free molecules together, and followed each saddle down on both sides. Isomers of one complex are taken to interconvert freely.", "structures": "The lowest few forms of each molecule and the lowest path's saddles were relaxed in ωB97X-D3(BJ), in def2-TZVP with def2-SVP on C and H. So were that path's intermediates, and the reactants' complex and the deepest one where the potential binds them by over 34 kJ/mol, in one whole spin. That functional also gave the harmonic vibrations (by finite differences), the dipoles, the Mayer bond orders and the Hirshfeld charges, whose free atoms are spherical, spin-restricted Hartree–Fock ones.", "energies": "Single points on those structures in def2-TZVPD, with no counterpoise correction. ωB97M-V is the main method, and each molecule has the spin that is lowest in it. Open shells are unrestricted, and so is a singlet saddle, pair's complex or molecule with a partly filled d shell, where ωB97X-D3(BJ) finds that lower. Those states were tested for stability only in that functional, from which the others start. The d⁰ molecules of Cr, Ru and Os were tested too, unless a doubt says otherwise, but are taken as open shells only where all four functionals prefer that by 8 kJ/mol or more, since exact exchange favours it. Other singlet molecules are restricted and untested. r²SCAN has no exact exchange, and usually puts barriers too low. Spin–orbit coupling is left out, but for the levels of free O, OH and halogen atoms, which are from separate first-order PBE0 runs in our DFT code.", "CCSD(T)": "On restricted Hartree–Fock orbitals with a frozen core, in def2-TZVPP, plus MP2's change on going to def2-QZVPP. It isn't extrapolated to a complete basis. Transition metals' outer s and p shells, and the d shells of Ga to Br and In to I, are correlated in these valence bases with no counterpoise correction, which overbinds their saddles and complexes (by up to 26 kJ/mol, or 39%, in a few tests in MP2).", "thermal_terms": "Ideal gases at 1 bar, of rigid rotors with unscaled harmonic vibrations, each in one conformer. The entropy of modes under about 100 cm⁻¹ is damped by Grimme's formula. All the methods share these terms.", "rates": "Transition-state theory from the free reactants over each saddle, with Eckart's tunnelling. That is in series with their meeting, as hard spheres 5 Å across, and with the products' parting, by detailed balance with such a meeting (or for a single product, with its falling apart at kT/h). They're forward rates, in the limit of high pressure, with any complex in a steady state. An error of 10 kJ/mol changes one eightfold at 300 °C. The shared entropies' error can be tenfold too, and isn't in the spread."}, "known_errors": ["Against measurements on small molecules, ωB97M-V missed three of our five marks. Its reaction enthalpies are off by 7 kJ/mol on average (8%) in 27 cases with no transition metal, which passed, and by 20 (24%) in 14 with one, which missed. Its 16 rates of abstraction are off threefold on average, which passed. Its 12 other rates are off twentyfold, and their changes between like cases by 106%, which missed. The worst are its only two of transition metals: Ti(NMe2)4 with NH3 is ten million times too slow, for no known reason, and Fe(CO)4 with H2, which changes spin, 20,000 times too fast. Its 20 activation energies are off by 7 kJ/mol (42%), which missed. In that order CCSD(T), which lacks that Ti case, is off by 6%, 16%, elevenfold, eightfold and 21%. Four more cases have no calculated rate. Nearly all the rates are of silanes and germanes, and none is of Mo, W, Ru, Rh or Ir, nor of an exchange between centres, a silylation, an addition to an oxo or a transfer of O.", "In 47 random cases with a rate, most of them small, a separate search from other random starts gave one over ten times higher in 1 (2%), by 300,000 times, and over ten times lower in 2.", "DFT refines only the potential's lowest saddle for a stage, unless that fails. "], "molecules": {"SiH2Cl2": {"spin": "singlet", "reacting_bonds": ["Si–Cl 2.04 Å, order 1.18"], "charges_e": ["Si +0.35"], "dipole_D": 1.23, "symmetry_number": 2}, "CH3C(O)OH": {"spin": "singlet", "reacting_bonds": ["H–O 0.97 Å, order 0.95"], "dipole_D": 1.77, "symmetry_number": 1}, "SiH2ClOC(CH3)(O)": {"spin": "singlet", "reacting_bonds": ["Si–O 1.69 Å, order 0.98; summed over that group's 2 donor atoms, 1.10"], "charges_e": ["Si +0.41"], "dipole_D": 1.88, "symmetry_number": 1}, "HCl": {"spin": "singlet", "reacting_bonds": ["H–Cl 1.28 Å, order 0.99"], "dipole_D": 1.26, "symmetry_number": 1}}, "reaction_enthalpy_at_298_K_kJ_mol": {"ωB97M-V": 0.4, "PW6B95-D3(BJ)": 3.1, "PBE0-D3(BJ)": 7.8, "r²SCAN-D4": 3.1, "CCSD(T)": -2.4, "range": "10.2 kJ/mol, of values near zero", "signs": "differ"}, "of_which_zero_point_kJ_mol": -11.0, "reaction_entropy_at_298_K_J_mol_K": -20.9, "ωB97M-V_reaction_free_energy_at_1_bar_kJ_mol": {"100 °C": 8.4, "200 °C": 10.7, "300 °C": 12.8, "400 °C": 14.8}, "paths": [{"whole_spin": "singlet", "tries": 192, "path": "The lowest found. A lower one may exist.", "stages": [{"saddle_between": "the reactants' complex and the products' complex, by descents in DFT", "imaginary_mode_cm-1": "135i", "enthalpy_over_the_free_reactants_at_298_K_kJ_mol": {"ωB97M-V": 46.3, "PW6B95-D3(BJ)": 46.6, "PBE0-D3(BJ)": 41.6, "r²SCAN-D4": 39.3, "CCSD(T)": 54.5, "range": "15.2 kJ/mol, 33% of their mean size", "signs": "agree"}, "of_which_zero_point_kJ_mol": 4.9, "entropy_at_298_K_J_mol_K": -176.6, "parting": ["Si–Cl 2.26 Å, order 0.79", "H–O 1.01 Å, order 0.83"], "forming": ["Si–O 1.89 Å, order 0.62", "H–Cl 1.98 Å, order 0.20"], "charge_on_the_first_reactants_atoms_e": -0.27, "structure_Å": "Cl 0.00 0.00 0.00; Si 1.94 -0.88 0.21; H 2.59 0.39 -0.18; H 2.06 -1.24 1.63; Cl 3.77 -1.90 -0.62; C -0.27 -3.95 -1.60; H -0.13 -4.61 -2.47; H -1.14 -3.30 -1.77; H -0.46 -4.52 -0.68; C 0.91 -3.07 -1.40; O 1.04 -2.45 -0.33; O 1.75 -2.97 -2.39; H 2.57 -2.50 -2.07"}]}], "rates": {"°C": [100, 200, 300, 400], "log10_rate_constant_cm3_per_molecule_and_s": {"ωB97M-V": [-22.2, -20.7, -19.7, -19.0], "PW6B95-D3(BJ)": [-22.2, -20.7, -19.7, -19.0], "PBE0-D3(BJ)": [-21.5, -20.2, -19.2, -18.6], "r²SCAN-D4": [-21.2, -19.9, -19.0, -18.4], "CCSD(T)": [-23.3, -21.6, -20.4, -19.6], "range": [2.1, 1.7, 1.4, 1.2]}, "ωB97M-V_log10_chance_per_collision": [-12.7, -11.3, -10.3, -9.6], "ωB97M-V_limited_at_300_°C_by": "a saddle", "ωB97M-V_tunnelling_factor_at_the_highest_saddle": [1.0, 1.0, 1.0, 1.0]}, "run_times": ["search over shapes, conformers and spins, with the learned potential OrbMol-v2, 4 runs (2 to 11 atoms): 10 to 41 s each on 4 vCPUs (AMD EPYC, Intel Xeon).", "ωB97X-D3(BJ) relaxations and vibrations, and single points in four functionals, in PySCF, 3 runs (2 to 8 atoms): 8 to 142 s each on 4 vCPUs (AMD EPYC).", "ωB97X-D3(BJ) relaxations and vibrations, and single points in four functionals, in PySCF (11 atoms): 329 s on 8 vCPUs (AMD EPYC).", "search for a reaction's path, with the learned potential OrbMol-v2, 2 runs (13 atoms): 229 to 543 s each on 16 vCPUs (AMD EPYC, Intel Xeon).", "ωB97X-D3(BJ) saddle search and vibrations, and single points in four functionals, in PySCF (13 atoms): 1,898 s on 8 vCPUs (AMD EPYC).", "CCSD(T) in a triple-zeta basis, and MP2 in that and a quadruple-zeta one, in PySCF (13 atoms): 1,387 s on 16 vCPUs (Intel Xeon).", "CCSD(T) in a triple-zeta basis, and MP2 in that and a quadruple-zeta one, in PySCF, 2 runs (2 to 5 atoms): 4 to 63 s each on 4 vCPUs (AMD EPYC).", "CCSD(T) in a triple-zeta basis, and MP2 in that and a quadruple-zeta one, in PySCF, 2 runs (8 to 11 atoms): 94 to 443 s each on 8 vCPUs (AMD EPYC)."]}